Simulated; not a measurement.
{"material": "HfBe2", "structure_type": "space group P6/mmm", "space_group": "P6/mmm (191)", "method": "Plane-wave PAW DFT, on a perfect, fully ordered crystal. r²SCAN, PBEsol and RPBE each relaxed it at 0 K within its space group, and searched its primitive cell for a lower electronic or magnetic state. Each keeps its own lattice. The main method is r²SCAN, whose lattice and moments any further method takes, with no such search. Spin–orbit coupling is left out unless it's named. The values are thermal means at 295 K over the interpolated bands' Fermi surface, of both spins. ρλ is the resistivity times the mean free path if every state has the same path, and at equal specularity and reflection a lower one usually means that walls and grain boundaries cost less. Its mean is that of the mean conductivity. The ballistic conductance is per area of the named plane. Sheets are counted in the double-zone scheme where the space group sticks bands together. A separate HSE06 run did search for a lower state, and the doubts give its result. These values have no lab check of their own.", "conventional_cell_by_method": {"r²SCAN": {"a_A": 3.7779, "c_A": 3.1696}, "PBEsol": {"a_A": 3.7601, "c_A": 3.1434}, "RPBE": {"a_A": 3.8093, "c_A": 3.2039}}, "primitive_cell_in_r²SCAN": {"vectors_A": [[3.7779, 0.0, 0.0], [-1.8889, 3.2717, 0.0], [0.0, 0.0, 3.1696]], "fractional_sites": [["Hf", 0.0, 0.0, 0.0], ["Be", 0.3333, 0.6667, 0.5], ["Be", 0.6667, 0.3333, 0.5]]}, "doubts": ["Some of these results are doubtful; see the notes after them."], "by_method": {"r²SCAN": {"rho_lambda_1e-16_ohm_m2": {"along a": 10.5, "along c": 7.03, "mean": 9.03}, "ballistic_conductance_1e15_S_m2": {"(0001)": 0.935, "(10-10)": 0.736, "(11-20)": 0.746, "(10-11)": 0.887, "mean over all planes": 0.83}, "area_of_both_spins_per_A2": 33.8, "mean_speed_1e5_m_s": 5.69, "states_per_eV_and_atom": 0.493}, "PBEsol": {"rho_lambda_1e-16_ohm_m2": {"along a": 11.0, "along c": 6.89, "mean": 9.16}, "ballistic_conductance_1e15_S_m2": {"(0001)": 0.944, "(10-10)": 0.708, "(11-20)": 0.721, "(10-11)": 0.88, "mean over all planes": 0.819}, "area_of_both_spins_per_A2": 33.4, "mean_speed_1e5_m_s": 5.08, "states_per_eV_and_atom": 0.535}, "RPBE": {"rho_lambda_1e-16_ohm_m2": {"along a": 10.8, "along c": 7.13, "mean": 9.23}, "ballistic_conductance_1e15_S_m2": {"(0001)": 0.92, "(10-10)": 0.716, "(11-20)": 0.727, "(10-11)": 0.869, "mean over all planes": 0.812}, "area_of_both_spins_per_A2": 33.1, "mean_speed_1e5_m_s": 5.19, "states_per_eV_and_atom": 0.544}, "r²SCAN with spin–orbit coupling": {"rho_lambda_1e-16_ohm_m2": {"along a": 10.7, "along c": 7.0, "mean": 9.09}, "ballistic_conductance_1e15_S_m2": {"(0001)": 0.932, "(10-10)": 0.724, "(11-20)": 0.735, "(10-11)": 0.885, "mean over all planes": 0.825}, "area_of_both_spins_per_A2": 33.6, "mean_speed_1e5_m_s": 5.6, "states_per_eV_and_atom": 0.499}, "LAK": {"rho_lambda_1e-16_ohm_m2": {"along a": 10.0, "along c": 7.25, "mean": 8.89}, "ballistic_conductance_1e15_S_m2": {"(0001)": 0.908, "(10-10)": 0.76, "(11-20)": 0.776, "(10-11)": 0.894, "mean over all planes": 0.843}, "area_of_both_spins_per_A2": 34.4, "mean_speed_1e5_m_s": 6.2, "states_per_eV_and_atom": 0.458}, "TASK": {"rho_lambda_1e-16_ohm_m2": {"along a": 10.2, "along c": 7.2, "mean": 8.95}, "ballistic_conductance_1e15_S_m2": {"(0001)": 0.92, "(10-10)": 0.753, "(11-20)": 0.765, "(10-11)": 0.89, "mean over all planes": 0.838}, "area_of_both_spins_per_A2": 34.1, "mean_speed_1e5_m_s": 6.36, "states_per_eV_and_atom": 0.446}, "HSE06": {"rho_lambda_1e-16_ohm_m2": {"along a": 10.3, "along c": 7.41, "mean": 9.09}, "ballistic_conductance_1e15_S_m2": {"(0001)": 0.892, "(10-10)": 0.743, "(11-20)": 0.758, "(10-11)": 0.874, "mean over all planes": 0.825}, "area_of_both_spins_per_A2": 33.6, "mean_speed_1e5_m_s": 6.72, "states_per_eV_and_atom": 0.412}}, "mean_rho_lambda": {"range_across_methods_as_percent_of_their_mean": 3.7, "over_copper's_in_the_same_functional": {"r²SCAN": 1.37, "PBEsol": 1.4, "RPBE": 1.33, "r²SCAN with spin–orbit coupling": 1.38, "LAK": 1.35, "TASK": 1.36, "HSE06": 1.38}}, "sheets_in_r²SCAN_at_0_K_with_at_least_1_percent_of_the_area": [{"copies": 1, "form": "open", "percent_of_the_area": 46.0, "mean_speed_1e5_m_s": 5.69}, {"copies": 1, "form": "open", "percent_of_the_area": 39.0, "mean_speed_1e5_m_s": 5.53}, {"copies": 1, "form": "closed, around holes", "percent_of_the_area": 8.3, "mean_speed_1e5_m_s": 5.14}, {"copies": 1, "form": "closed, around holes", "percent_of_the_area": 6.3, "mean_speed_1e5_m_s": 7.18}], "percent_of_the_projected_states_within_0.1_eV_of_the_Fermi_level_in_r²SCAN": {"Hf s": 1, "Hf p": 3, "Hf d": 72, "Be s": 2, "Be p": 22}, "notes_on_the_results": {"doubts": ["Its lattice has imaginary harmonic phonons at 295 K in r²SCAN, PBEsol, RPBE and r²SCAN with spin–orbit coupling, of up to 40i meV. Whether the real crystal keeps this structure wasn't calculated.", "In HSE06 the program warned of a possible lower state, with a gap or unpaired spins, though true metals can get that warning too. A search of the primitive cell found none."]}, "run_times": ["r²SCAN relaxation of the crystal, with a search for lower electronic states, in the DFT code (3 atoms): 43 s on 32 vCPUs (Intel Xeon).", "PBEsol relaxation of the crystal, with a search for lower electronic states, in the DFT code (3 atoms): 37 s on 32 vCPUs (Intel Xeon).", "RPBE relaxation of the crystal, with a search for lower electronic states, in the DFT code (3 atoms): 24 s on 32 vCPUs (Intel Xeon).", "r²SCAN Fermi surface, in the DFT code (3 atoms): 6 s on 16 vCPUs (AMD EPYC).", "PBEsol Fermi surface, in the DFT code (3 atoms): 16 s on 16 vCPUs (Intel Xeon).", "RPBE Fermi surface, in the DFT code (3 atoms): 5 s on 16 vCPUs (Intel Xeon 6975P-C).", "r²SCAN with spin–orbit coupling Fermi surface, in the DFT code (3 atoms): 16 s on 16 vCPUs (Intel Xeon 6975P-C).", "LAK Fermi surface, in the DFT code (3 atoms): 12 s on 16 vCPUs (Intel Xeon 6975P-C).", "TASK Fermi surface, in the DFT code (3 atoms): 13 s on 16 vCPUs (Intel Xeon).", "HSE06 Fermi surface, in the DFT code (3 atoms): 8 s on 16 vCPUs (AMD EPYC).", "HSE06 Fermi surface after a search for lower electronic states, in the DFT code (3 atoms): 37 s on 16 vCPUs (Intel Xeon 6975P-C)."]}